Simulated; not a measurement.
{"reaction": "Hf(CH3)2Cp2 + SiH3OH → Hf(OSiH3)(CH3)Cp2 + CH4", "site": "SiH3OH stands for a lone silanol, in its smallest model. The surface is silica.", "what": "Exchange. It breaks Hf–C and H–O, and makes Hf–O and H–C.", "abbreviations": {"Cp": "cyclopentadienyl, C5H5"}, "about": "In area-selective deposition, unwanted growth often starts at a few sites or flaws of the surface that should stay bare. This is one first reaction at such a site, of a precursor, a fragment of one, an inhibitor, a co-reactant or a by-product. The second reactant is a small molecule that stands for one site of a surface, and its other groups only cap the bonds that would go on into the solid. It's free in the gas, so it lacks the solid's stiffness, crowding and neighbouring sites, and a cap that bends round and binds can set a value or a trend. Each molecule is taken as a monomer, though some dimerise, as many of Al's do. The entropies and rates are those of two free molecules, so they don't give a chance of sticking to a surface. The reaction was listed by rule, so the same pair may react faster in another way, and its molecules may never have been made. A complex may be held by a cap, and needn't be the lowest. Formulas show which atoms were joined at the start, and no multiple bonds.", "method": {"program": "PySCF 2.15.1, in Gaussian basis sets with density fitting. Elements beyond Kr have scalar-relativistic core potentials, and lighter ones no relativity.", "search": "The learned potential OrbMol-v2 searched each molecule's shapes, conformers and spins. It sought the path from random guesses with the bonds half made, and by drawing the free molecules together, and followed each saddle down on both sides. Isomers of one complex are taken to interconvert freely.", "structures": "The lowest few forms of each molecule and the lowest path's saddles were relaxed in ωB97X-D3(BJ), in def2-TZVP with def2-SVP on C and H. So were that path's intermediates, and the reactants' complex and the deepest one where the potential binds them by over 34 kJ/mol, in one whole spin. That functional also gave the harmonic vibrations (by finite differences), the dipoles, the Mayer bond orders and the Hirshfeld charges, whose free atoms are spherical, spin-restricted Hartree–Fock ones.", "energies": "Single points on those structures in def2-TZVPD, with no counterpoise correction. ωB97M-V is the main method, and each molecule has the spin that is lowest in it. Open shells are unrestricted, and so is a singlet saddle, pair's complex or molecule with a partly filled d shell, where ωB97X-D3(BJ) finds that lower. Those states were tested for stability only in that functional, from which the others start. The d⁰ molecules of Cr, Ru and Os were tested too, unless a doubt says otherwise, but are taken as open shells only where all four functionals prefer that by 8 kJ/mol or more, since exact exchange favours it. Other singlet molecules are restricted and untested. r²SCAN has no exact exchange, and usually puts barriers too low. Spin–orbit coupling is left out, but for the levels of free O, OH and halogen atoms, which are from separate first-order PBE0 runs in our DFT code.", "thermal_terms": "Ideal gases at 1 bar, of rigid rotors with unscaled harmonic vibrations, each in one conformer. The entropy of modes under about 100 cm⁻¹ is damped by Grimme's formula. All the methods share these terms.", "rates": "Transition-state theory from the free reactants over each saddle, with Eckart's tunnelling. That is in series with their meeting, as hard spheres 5 Å across, and with the products' parting, by detailed balance with such a meeting (or for a single product, with its falling apart at kT/h). They're forward rates, in the limit of high pressure, with any complex in a steady state. An error of 10 kJ/mol changes one eightfold at 300 °C. The shared entropies' error can be tenfold too, and isn't in the spread."}, "known_errors": ["Against measurements on small molecules, ωB97M-V missed three of our five marks. Its reaction enthalpies are off by 7 kJ/mol on average (8%) in 27 cases with no transition metal, which passed, and by 20 (24%) in 14 with one, which missed. Its 16 rates of abstraction are off threefold on average, which passed. Its 12 other rates are off twentyfold, and their changes between like cases by 106%, which missed. The worst are its only two of transition metals: Ti(NMe2)4 with NH3 is ten million times too slow, for no known reason, and Fe(CO)4 with H2, which changes spin, 20,000 times too fast. Its 20 activation energies are off by 7 kJ/mol (42%), which missed. In that order CCSD(T), which lacks that Ti case, is off by 6%, 16%, elevenfold, eightfold and 21%. Four more cases have no calculated rate. Nearly all the rates are of silanes and germanes, and none is of Mo, W, Ru, Rh or Ir, nor of an exchange between centres, a silylation, an addition to an oxo or a transfer of O.", "In 47 random cases with a rate, most of them small, a separate search from other random starts gave one over ten times higher in 1 (2%), by 300,000 times, and over ten times lower in 2.", "DFT refines only the potential's lowest saddle for a stage, unless that fails. ", "No site's model was checked against a measurement on a surface. So a small difference between two sites may be chance."], "molecules": {"Hf(CH3)2Cp2": {"spin": "singlet", "reacting_bonds": ["Hf–C 2.25 Å, order 1.07"], "charges_e": ["Hf +0.53"], "dipole_D": 1.9, "symmetry_number": 2}, "SiH3OH": {"spin": "singlet", "reacting_bonds": ["H–O 0.96 Å, order 0.94"], "dipole_D": 1.35, "symmetry_number": 1}, "Hf(OSiH3)(CH3)Cp2": {"spin": "singlet", "reacting_bonds": ["Hf–O 1.98 Å, order 0.94"], "charges_e": ["Hf +0.59"], "dipole_D": 2.39, "symmetry_number": 1}, "CH4": {"spin": "singlet", "reacting_bonds": ["H–C 1.10 Å, order 1.00"], "dipole_D": 0.0, "symmetry_number": 12}}, "reaction_enthalpy_at_298_K_kJ_mol": {"ωB97M-V": -192.4, "PW6B95-D3(BJ)": -197.9, "PBE0-D3(BJ)": -189.3, "r²SCAN-D4": -198.1, "range": "8.8 kJ/mol, 5% of their mean size", "signs": "agree"}, "of_which_zero_point_kJ_mol": 2.7, "reaction_entropy_at_298_K_J_mol_K": -21.6, "ωB97M-V_reaction_free_energy_at_1_bar_kJ_mol": {"100 °C": -183.5, "200 °C": -179.8, "300 °C": -175.8, "400 °C": -171.5}, "paths": [{"whole_spin": "singlet", "tries": 208, "path": "The lowest found. A lower one may exist.", "stages": [{"saddle_between": "the reactants' complex and the products' complex, by descents on the potential, whose saddle is like this one", "imaginary_mode_cm-1": "476i", "enthalpy_over_the_free_reactants_at_298_K_kJ_mol": {"ωB97M-V": 13.5, "PW6B95-D3(BJ)": 6.5, "PBE0-D3(BJ)": 9.5, "r²SCAN-D4": 5.3, "range": "8.2 kJ/mol, 94% of their mean size", "signs": "agree"}, "of_which_zero_point_kJ_mol": 5.1, "entropy_at_298_K_J_mol_K": -197.5, "parting": ["Hf–C 2.53 Å, order 0.70", "H–O 1.07 Å, order 0.59"], "forming": ["Hf–O 2.31 Å, order 0.37", "H–C 1.54 Å, order 0.29"], "other_bonds_between_the_two": ["Hf–H 2.22 Å, order 0.13"], "charge_on_the_first_reactants_atoms_e": 0.04, "structure_Å": "Hf 0.00 0.00 0.00; C 0.74 2.41 -0.15; H 1.61 2.64 -0.79; H 0.75 3.14 0.68; H -0.15 2.66 -0.74; C 0.67 -1.90 1.11; H 1.74 -2.13 0.96; H 0.52 -1.80 2.20; H 0.13 -2.81 0.79; C -2.28 0.99 -0.01; H -2.56 1.63 -0.85; C -2.47 -0.42 0.07; H -2.91 -1.06 -0.70; C -1.98 -0.85 1.32; H -1.96 -1.88 1.68; C -1.50 0.29 2.02; H -1.02 0.28 3.00; C -1.71 1.42 1.21; H -1.44 2.44 1.46; C 1.61 -0.12 -1.94; H 2.61 0.30 -1.81; C 0.46 0.57 -2.42; H 0.43 1.61 -2.74; C -0.62 -0.33 -2.43; H -1.64 -0.10 -2.75; C -0.16 -1.57 -1.93; H -0.76 -2.48 -1.80; C 1.23 -1.45 -1.67; H 1.87 -2.24 -1.29; O 1.69 0.60 1.45; H 1.43 1.46 0.86; Si 3.23 0.08 1.70; H 3.26 -0.84 2.86; H 4.10 1.25 1.97; H 3.77 -0.63 0.50"}]}], "rates": {"°C": [100, 200, 300, 400], "log10_rate_constant_cm3_per_molecule_and_s": {"ωB97M-V": [-18.6, -18.1, -17.8, -17.5], "PW6B95-D3(BJ)": [-17.6, -17.3, -17.1, -17.0], "PBE0-D3(BJ)": [-18.1, -17.7, -17.4, -17.2], "r²SCAN-D4": [-17.5, -17.2, -17.0, -16.9], "range": [1.1, 0.9, 0.8, 0.6]}, "ωB97M-V_log10_chance_per_collision": [-9.2, -8.7, -8.4, -8.2], "ωB97M-V_limited_at_300_°C_by": "a saddle", "ωB97M-V_tunnelling_factor_at_the_highest_saddle": [1.2, 1.1, 1.1, 1.0]}, "run_times": ["search over shapes, conformers and spins, with the learned potential OrbMol-v2, 2 runs (29 to 30 atoms): 193 to 233 s each on 16 vCPUs (AMD EPYC).", "ωB97X-D3(BJ) relaxations and vibrations, and single points in four functionals, in PySCF (29 atoms): 4,411 s on 8 vCPUs (AMD EPYC).", "search over shapes, conformers and spins, with the learned potential OrbMol-v2, 2 runs (5 to 6 atoms): 9 to 14 s each on 4 vCPUs (AMD EPYC, Intel Xeon).", "ωB97X-D3(BJ) relaxations and vibrations, and single points in four functionals, in PySCF, 2 runs (5 to 6 atoms): 15 to 55 s each on 4 vCPUs (AMD EPYC).", "ωB97X-D3(BJ) relaxations and vibrations, and single points in four functionals, in PySCF (30 atoms): 4,531 s on 16 vCPUs (Intel Xeon).", "search for a reaction's path, with the learned potential OrbMol-v2, 2 runs (35 atoms): 2,034 to 2,116 s each on 16 vCPUs (AMD EPYC).", "ωB97X-D3(BJ) saddle search and vibrations, and single points in four functionals, in PySCF (35 atoms): 4,688 s on 16 vCPUs (AMD EPYC)."]}